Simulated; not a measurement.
{"reaction": "HfCl4 + Si2Cl6 → Hf(SiCl3)Cl3 + SiCl4", "what": "Silylation in the gas: Cl on Hf changes places with SiCl3 on the Si of Si2Cl6.", "about": "One reaction of two uncharged molecules in the gas. The first is a precursor for atomic layer or chemical vapour deposition, a fragment of one or the product of its earlier exchanges, and the other a co-reactant, etchant, by-product or radical that it may meet. Such reactions run where doses overlap, and are only analogues of those on a surface. The reaction was listed by rule, so the same pair may react faster in another way, and its molecules may never have been made. Each is taken as a monomer, though some, such as BH3 and many of Al's, dimerise. Formulas show which atoms are joined, and no multiple bonds.", "method": {"program": "PySCF 2.15.1, in Gaussian basis sets with density fitting. Elements beyond Kr have scalar-relativistic core potentials, and lighter ones no relativity.", "search": "The learned potential OrbMol-v2 searched each molecule's shapes, conformers and spins. It sought the path from random guesses with the bonds half made, and by drawing the free molecules together, and followed each saddle down on both sides. Isomers of one complex are taken to interconvert freely.", "structures": "The lowest few forms of each molecule and the lowest path's saddles were relaxed in ωB97X-D3(BJ), in def2-TZVP with def2-SVP on C and H. So were that path's intermediates, and the reactants' complex and the deepest one where the potential binds them by over 34 kJ/mol, in one whole spin. That functional also gave the harmonic vibrations (by finite differences), the dipoles, the Mayer bond orders and the Hirshfeld charges, whose free atoms are spherical, spin-restricted Hartree–Fock ones.", "energies": "Single points on those structures in def2-TZVPD, with no counterpoise correction. ωB97M-V is the main method, and each molecule has the spin that is lowest in it. Open shells are unrestricted, and so is a singlet saddle, pair's complex or molecule with a partly filled d shell, where ωB97X-D3(BJ) finds that lower. Those states were tested for stability only in that functional, from which the others start. The d⁰ molecules of Cr, Ru and Os were tested too, unless a doubt says otherwise, but are taken as open shells only where all four functionals prefer that by 8 kJ/mol or more, since exact exchange favours it. Other singlet molecules are restricted and untested. r²SCAN has no exact exchange, and usually puts barriers too low. Spin–orbit coupling is left out, but for the levels of free O, OH and halogen atoms, which are from separate first-order PBE0 runs in our DFT code.", "CCSD(T)": "On restricted Hartree–Fock orbitals with a frozen core, in def2-TZVPP, plus MP2's change on going to def2-QZVPP. It isn't extrapolated to a complete basis. Transition metals' outer s and p shells, and the d shells of Ga to Br and In to I, are correlated in these valence bases with no counterpoise correction, which overbinds their saddles and complexes (by up to 26 kJ/mol, or 39%, in a few tests in MP2).", "thermal_terms": "Ideal gases at 1 bar, of rigid rotors with unscaled harmonic vibrations, each in one conformer. The entropy of modes under about 100 cm⁻¹ is damped by Grimme's formula. All the methods share these terms.", "rates": "Transition-state theory from the free reactants over each saddle, with Eckart's tunnelling. That is in series with their meeting, as hard spheres 5 Å across, and with the products' parting, by detailed balance with such a meeting (or for a single product, with its falling apart at kT/h). They're forward rates, in the limit of high pressure, with any complex in a steady state. An error of 10 kJ/mol changes one eightfold at 300 °C. The shared entropies' error can be tenfold too, and isn't in the spread."}, "known_errors": ["Against measurements on small molecules, ωB97M-V missed three of our five marks. Its reaction enthalpies are off by 7 kJ/mol on average (8%) in 27 cases with no transition metal, which passed, and by 20 (24%) in 14 with one, which missed. Its 16 rates of abstraction are off threefold on average, which passed. Its 12 other rates are off twentyfold, and their changes between like cases by 106%, which missed. The worst are its only two of transition metals: Ti(NMe2)4 with NH3 is ten million times too slow, for no known reason, and Fe(CO)4 with H2, which changes spin, 20,000 times too fast. Its 20 activation energies are off by 7 kJ/mol (42%), which missed. In that order CCSD(T), which lacks that Ti case, is off by 6%, 16%, elevenfold, eightfold and 21%. Four more cases have no calculated rate. Nearly all the rates are of silanes and germanes, and none is of Mo, W, Ru, Rh or Ir, nor of an exchange between centres, a silylation, an addition to an oxo or a transfer of O.", "In 47 random cases with a rate, most of them small, a separate search from other random starts gave one over ten times higher in 1 (2%), by 300,000 times, and over ten times lower in 2.", "DFT refines only the potential's lowest saddle for a stage, unless that fails. "], "molecules": {"HfCl4": {"spin": "singlet", "reacting_bonds": ["Hf–Cl 2.31 Å, order 1.17"], "charges_e": ["Hf +0.66"], "dipole_D": 0.0, "symmetry_number": 12}, "Si2Cl6": {"spin": "singlet", "reacting_bonds": ["Si–Si 2.31 Å, order 0.90"], "charges_e": ["Si +0.24"], "dipole_D": 0.0, "symmetry_number": 6}, "Hf(SiCl3)Cl3": {"spin": "singlet", "reacting_bonds": ["Hf–Si 2.65 Å, order 0.76"], "charges_e": ["Hf +0.53"], "dipole_D": 1.22, "symmetry_number": 1}, "SiCl4": {"spin": "singlet", "reacting_bonds": ["Si–Cl 2.02 Å, order 1.25"], "charges_e": ["Si +0.34"], "dipole_D": 0.01, "symmetry_number": 12}}, "reaction_enthalpy_at_298_K_kJ_mol": {"ωB97M-V": 98.2, "PW6B95-D3(BJ)": 98.3, "PBE0-D3(BJ)": 105.4, "r²SCAN-D4": 107.5, "CCSD(T)": 104.4, "range": "9.3 kJ/mol, 9% of their mean size", "signs": "agree"}, "of_which_zero_point_kJ_mol": -0.5, "reaction_entropy_at_298_K_J_mol_K": 11.1, "ωB97M-V_reaction_free_energy_at_1_bar_kJ_mol": {"100 °C": 93.9, "200 °C": 92.6, "300 °C": 91.1, "400 °C": 89.7}, "paths": [{"whole_spin": "singlet", "tries": 192, "path": "The lowest found. A lower one may exist.", "stages": [{"saddle_between": "the reactants' complex and the products' complex, by descents in DFT", "imaginary_mode_cm-1": "112i", "enthalpy_over_the_free_reactants_at_298_K_kJ_mol": {"ωB97M-V": 176.9, "PW6B95-D3(BJ)": 158.2, "PBE0-D3(BJ)": 173.2, "r²SCAN-D4": 188.0, "range": "29.8 kJ/mol, 17% of their mean size", "signs": "agree"}, "of_which_zero_point_kJ_mol": 2.8, "entropy_at_298_K_J_mol_K": -187.3, "parting": ["Hf–Cl 2.74 Å, order 0.32", "Si–Si 2.75 Å, order 0.47"], "forming": ["Hf–Si 2.93 Å, order 0.34", "Si–Cl 2.10 Å, order 1.00"], "other_bonds_between_the_two": ["Hf–Cl 2.73 Å, order 0.34", "Hf–Cl 2.79 Å, order 0.29"], "charge_on_the_first_reactants_atoms_e": -0.1, "structure_Å": "Hf 0.00 0.00 0.00; Cl 1.73 0.30 1.53; Cl -2.45 -0.39 -1.16; Cl -0.04 -2.34 0.12; Cl 0.89 0.03 -2.15; Cl 0.30 2.70 -0.30; Si -1.68 2.37 0.39; Cl -2.77 3.34 -1.05; Cl -1.74 3.43 2.13; Si -3.04 0.02 0.81; Cl -4.40 1.47 1.20; Cl -4.18 -1.66 1.09; Cl -1.59 -0.36 2.26"}]}], "rates": {"°C": [100, 200, 300, 400], "log10_rate_constant_cm3_per_molecule_and_s": {"ωB97M-V": [-41.0, -35.5, -31.9, -29.4], "PW6B95-D3(BJ)": [-38.3, -33.5, -30.2, -27.9], "PBE0-D3(BJ)": [-40.4, -35.1, -31.6, -29.1], "r²SCAN-D4": [-42.5, -36.7, -33.0, -30.2], "range": [4.2, 3.2, 2.8, 2.3]}, "ωB97M-V_log10_chance_per_collision": [-31.2, -25.8, -22.3, -19.8], "ωB97M-V_limited_at_300_°C_by": "a saddle", "ωB97M-V_tunnelling_factor_at_the_highest_saddle": [1.0, 1.0, 1.0, 1.0]}, "notes_on_the_results": {"doubts": ["In the product an atom bridges the metal and a Si (Si–Cl 2.19 Å, order 0.85), which its formula doesn't show."]}, "run_times": ["search over shapes, conformers and spins, with the learned potential OrbMol-v2, 4 runs (5 to 8 atoms): 10 to 23 s each on 4 vCPUs (AMD EPYC, Intel Xeon).", "ωB97X-D3(BJ) relaxations and vibrations, and single points in four functionals, in PySCF, 3 runs (5 to 8 atoms): 105 to 576 s each on 8 vCPUs (AMD EPYC).", "ωB97X-D3(BJ) relaxations and vibrations, and single points in four functionals, in PySCF (8 atoms): 594 s on 16 vCPUs (AMD EPYC).", "search for a reaction's path, with the learned potential OrbMol-v2, 2 runs (13 atoms): 250 to 451 s each on 16 vCPUs (AMD EPYC).", "ωB97X-D3(BJ) saddle search and vibrations, and single points in four functionals, in PySCF (13 atoms): 10,166 s on 32 vCPUs (AMD EPYC).", "CCSD(T) in a triple-zeta basis, and MP2 in that and a quadruple-zeta one, in PySCF, 2 runs (5 atoms): 164 to 256 s each on 8 vCPUs (AMD EPYC).", "CCSD(T) in a triple-zeta basis, and MP2 in that and a quadruple-zeta one, in PySCF, 2 runs (8 atoms): 1,392 to 1,452 s each on 16 vCPUs (AMD EPYC)."]}